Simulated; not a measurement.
{"series": "Single impacts of H on amorphous SiO₂ with 1.4 free OH per nm², along the normal, aimed at point 1 of an evenly scattered sequence", "what_changes": "the impact's energy", "about": "These values are gathered from the members' own records, and the series may have further members that aren't given here. A pair of members is compared in the methods that have both. The methods disagree on it if two put it in opposite orders, each by more than any stated margin, and it's otherwise too close to tell if one is within that margin. Signs are counted likewise. A percentage is null where the mean size is within the margin. Agreement between methods doesn't show that they're right.", "quantities": [{"quantity": "the greatest kinetic energy of any of the slab's atoms, in eV", "methods_and_checks": ["Each value is from one trajectory of a neutral atom into a slab at rest, by Born–Oppenheimer dynamics in VASP in the functional that is named. It hasn't been checked against measurements."], "members": [{"member": "5 eV", "note": "Its own record lists a doubt.", "r²SCAN": 0.55}, {"member": "25 eV", "note": "Its own record lists a doubt.", "r²SCAN": 2.47}]}, {"quantity": "the potential energy at the step with the greatest force on the projectile, in eV", "methods_and_checks": ["Single points in VASP on structures from one r²SCAN trajectory for each member, counted from the slab at rest and the projectile far away. All the methods share those structures, and what an impact leaves is partly chance, so their agreement doesn't make a jump between members a trend. No such energy has been checked against a measurement."], "members": [{"member": "5 eV", "note": "Its own record lists a doubt.", "r²SCAN": 3.77, "r²SCAN+rVV10": 3.73, "PBEsol": 3.53, "RPBE": 3.88}, {"member": "25 eV", "note": "Its own record lists a doubt.", "r²SCAN": 15.07, "r²SCAN+rVV10": 15.04, "PBEsol": 15.01, "RPBE": 15.27}], "agreement": {"margin": 0.2, "all methods": {"on_each_member's_sign": {"agree": 2, "disagree": 0}, "on_each_pair's_order": {"agree": 1, "disagree": 0}}, "r²SCAN+rVV10 against r²SCAN": {"on_each_member's_sign": {"agree": 2, "disagree": 0}, "on_each_pair's_order": {"agree": 1, "disagree": 0}, "mean_difference": -0.035, "mean_absolute_difference_as_percent_of_the_mean_size": 0.4, "mean_absolute_difference_in_changes_between_members_as_percent_of_their_mean_size": 0.1}, "PBEsol against r²SCAN": {"on_each_member's_sign": {"agree": 2, "disagree": 0}, "on_each_pair's_order": {"agree": 1, "disagree": 0}, "mean_difference": -0.15, "mean_absolute_difference_as_percent_of_the_mean_size": 1.6, "mean_absolute_difference_in_changes_between_members_as_percent_of_their_mean_size": 1.6}, "RPBE against r²SCAN": {"on_each_member's_sign": {"agree": 2, "disagree": 0}, "on_each_pair's_order": {"agree": 1, "disagree": 0}, "mean_difference": 0.155, "mean_absolute_difference_as_percent_of_the_mean_size": 1.6, "mean_absolute_difference_in_changes_between_members_as_percent_of_their_mean_size": 0.8}}}]}